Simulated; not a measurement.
{"material": "Pbcn V₂C(111) on P4/ncc Sr₃SiO₅(101)", "family": "metals on semiconductors and insulators", "design": {"substrate": "Sr3SiO5", "film": "V2C", "fit": 1}, "method": "One abrupt interface between two stoichiometric slabs in vacuum, at 0 K, with the film strained to the substrate. Indices are on the axes of each space group's standard setting. Each crystal was relaxed beforehand in r²SCAN+rVV10 in VASP. The learned potential PET-MAD ranked its faces and endings, and with D3 chose the arrangement, and but for magnetic metals and some other magnets set the film's thinning and inner displacements and each slab's far face, which DFT holds as they are. r²SCAN+rVV10 in our DFT code (PAW, 480 eV, dipole correction) relaxed up to 6 Å on each side of the interface, and the same atoms of each slab alone, for up to three pairs of endings. The values are those of the pair with the highest work of separation less the cost of its two cuts, which is the potential's less what the bare slabs gain in DFT. Band edges are those of the unstrained bulk crystals in HSE06, plus any spin–orbit shift from r²SCAN in VASP, lined up by the atoms' potentials in each slab's middle, and followed to the interface along any field there.", "check_against_measurements": {"summary": "The barriers were compared with published measurements on 249 pairs, whatever face was measured and with a pair's two barriers related by its measured gap, and were 0.45 eV off for electrons and 0.53 for holes (root mean square), with the largest misses on wide gaps. Their differences between two substrates under one metal beat predicting none, though for electrons only narrowly without the gaps of over 5 eV, but those between two metals on one substrate didn't: they were 0.44 eV off against 0.38, though 70% of those measured at 0.2 eV or more had the right sign. The works were compared with those of 62 pairs, mostly from liquid drops on ceramics or glass and then raised by 28% (the median by which the solid metals' calculated surface energies exceed their liquids' measured surface tensions), and were 0.76 J/m² too high on average, most of all on nitrides, SiC and diamond, and their differences were worse than predicting none (1.04 against 0.54 J/m²). The dipole is unchecked. Where two metals' barriers were calculated to differ by 0.65 eV or more, the measured difference was typically a third of that, so a ranking of metals is the calculation's, and may not hold in real contacts. The 25 electron barriers that were calculated at 0.6 eV or less, with 1.5 eV or more for holes, were 0.5 eV too low on average. About a fifth of the library was added after this comparison: most of its magnets, ordered alloys and semimetals, every crystal of over 24 atoms, and those with Pr, Nd or a noble gas. Eleven electron barriers with those metals, seven of them Cr's, were then 0.77 eV off, or 0.43 without Cr on BN, which was 2.2 eV too low. Three more were stopped unfinished.", "properties": {"electron barrier": {"bar": "missed, with an error in a change of substrate of 0.63 eV, against a bar of 0.40 and 1.31 for predicting no change", "least_change_taken_as_resolved": "0.65 eV"}, "hole barrier": {"bar": "missed, with an error in a change of substrate of 0.80 eV, against a bar of 0.40 and 1.71 for predicting no change", "least_change_taken_as_resolved": "0.8 eV"}}, "failed": {"a barrier's change between two metals on one substrate": "an error of 0.44 eV, against a bar of 0.40 and 0.38 for predicting no change", "work of separation": "an error in a change of 1.04 J/m², against a bar of 0.45 and 0.54 for predicting no change"}}, "known_limit": "Against measurements of liquid metals on crystals with a gap, this method's works of separation did worse than predicting no change. They are those of ideal, clean faces, and can be many times the measured ones, above all on diamond, SiC and nitrides.", "warnings": ["Only those faces of Sr₃SiO₅ that have small cells were tried, so it may have one of lower energy.", "Nothing tests how far the two crystals would react in time, or whether this interface could be grown. Other faces, endings or oxygen contents can give very different values."], "caution": "Some of these results are doubtful; see the notes after them.", "substrate": {"formula": "Sr3SiO5", "space_group": "P4/ncc", "lattice_lengths_A": [6.902, 6.902, 10.787], "face": "(101)", "cells_in_the_ending": 1, "outer_planes_before_relaxing": "O₃, Sr₂O at 1.1 Å, Sr₂Si₂O₂ at 1.4 Å, Sr₂O at 1.8 Å (the cut goes through a plane of O₄, and leaves it partly filled, with O₃)", "on_the_relaxed_bare_face": "each element's outermost atom lies at a depth of 0.0 Å for O, 0.5 Å for Sr and 1.0 Å for Si", "hse06_gap_eV": 5.61, "r2scan_rvv10_gap_without_spin_orbit_coupling_eV": 4.64, "spin_orbit_coupling_included": true, "bare_ionisation_energy_eV": 5.8, "bare_electron_affinity_eV": 0.19}, "film": {"formula": "V2C", "space_group": "Pbcn", "lattice_lengths_A": [4.504, 5.737, 4.997], "face": "(111)", "cells_in_the_ending": 1, "outer_planes_before_relaxing": "V, V₂ at 0.6 Å, VC₂ at 1.0 Å, VC₂ at 1.6 Å (the cut goes through a plane of V₂, and leaves it partly filled, with V)", "on_the_relaxed_bare_face": "each element's outermost atom lies at a depth of 0.0 Å for V and 0.6 Å for C", "note": "The lattice lengths are the unstrained crystal's, and the bare levels the strained film's.", "bare_work_function_eV": 3.54}, "fit": "2 cells of V₂C(111) on 1 of Sr₃SiO₅(101), with [10-1] along [010], in 88.4 Å² and 222 atoms; the film is strained by +3.6% and −4.5% in the plane and +1.1% along its normal", "values": {"electron_barrier_eV": 1.98, "hole_barrier_eV": 3.63, "work_of_separation_J_per_m2": 2.24, "shortest_distance_across_A": 1.78, "interface_dipole_eV": 1.36}, "standard_errors": {}, "definitions": {"electron_barrier_eV": "The substrate's conduction edge less the Fermi level.", "hole_barrier_eV": "The Fermi level less the substrate's valence edge.", "work_of_separation_J_per_m2": "The energy to part the interface into two relaxed slabs, with the film still strained.", "shortest_distance_across_A": "The shortest distance between an atom of the substrate and one of the film.", "interface_dipole_eV": "How far joining raises the film's levels against the substrate's, from where a common vacuum level puts them."}, "search": ["the learned potential PET-MAD, with D3's dispersion, relaxed 120 placings of 6 pairs of endings, and has a work of separation of 2.50 J/m² for this one", "Sr₃SiO₅ ends, before relaxing and in one cell of its face, in O₃, Sr₂O at 1.1 Å, Sr₂Si₂O₂ at 1.4 Å, Sr₂O at 1.8 Å (the cut goes through a plane of O₄, and leaves it partly filled, with O₃)", "V₂C ends, before relaxing and in one cell of its face, in V, V₂ at 0.6 Å, VC₂ at 1.0 Å, VC₂ at 1.6 Å (the cut goes through a plane of V₂, and leaves it partly filled, with V)"], "other_endings": ["in the same DFT with Sr₃SiO₅ ending in O₂, O at 0.5 Å, Sr₂O at 1.2 Å, Sr₂Si₂O₂ at 1.6 Å (the cut goes through a plane of O₄, and leaves it partly filled, with O₂) and V₂C ending in V₂, V₂ at 0.9 Å, VC₂ at 1.3 Å, VC₂ at 1.9 Å, which ranks 0.13 J/m² behind: electron barrier 1.85 eV, hole barrier 3.76 eV, dipole +1.74 eV and work of separation 2.34 J/m², with a bare ionisation energy of 5.85 eV for Sr₃SiO₅, a bare work function of 3.83 eV for V₂C and V–O nearest across (its joined cell's furthest atom, of O, moved 1.06 Å)", "in the same DFT with Sr₃SiO₅ ending in O₂, O at 0.5 Å, Sr₂O at 1.2 Å, Sr₂Si₂O₂ at 1.6 Å (the cut goes through a plane of O₄, and leaves it partly filled, with O₂), which ranks 0.25 J/m² behind: electron barrier 1.88 eV, hole barrier 3.74 eV, dipole +1.43 eV and work of separation 2.06 J/m², with a bare ionisation energy of 5.85 eV for Sr₃SiO₅ and V–O nearest across (its joined cell's furthest atom, of O, moved 0.85 Å)"], "bonding": "shortest distance across 1.78 Å (V–O, the film's atom first); contacts within 1.17 times their covalent radii and 0.7 Å of both atoms' shortest: V–O 5.7 per nm² at 1.78–1.98 Å, C–Sr 6.8 per nm² at 2.92–3.09 Å, V–Sr 4.5 per nm² at 3.36–3.53 Å", "structure": {"cell_A": [[6.902, 0.0, 0.0], [0.0, 12.807, 0.0], [0.0, 0.0, 44.8]], "symbols": "O O O Sr Sr O O Sr Si Si Sr O O Sr Sr O O O O O O Sr Sr O O Sr Si Si Sr O O Sr Sr O O O O O O Sr Sr O O Sr Si Si Sr O O Sr Sr O O O O O O Sr Sr O O Sr Si Si Sr O O Sr Sr O O O O O O Sr Sr O O Sr Si Si Sr O O Sr Sr O O O O O O Sr Sr O O Sr Si Si Sr O O Sr Sr O O O O O O Sr Sr O O Sr Si Si Sr O O Sr Sr O O O V V V C C V V C C V V V V V V C C V V C C V V V V V V C C V V C C V V V V V V C C V V C C V V V V V V C C V V C C V V V V V V C C V V C C V V V V V V C C V V C C V V V V V V C C V V C C V V V", "substrate_atoms": 126, "positions_from_the_learned_potential_A": [[4.91, 7.38, 6.66], [0.04, 10.2, 6.58], [1.44, 1.94, 6.77], [1.24, 4.51, 7.31], [4.88, 10.96, 7.06], [6.03, 0.42, 7.36], [2.39, 6.67, 7.33], [3.73, 1.69, 7.78], [0.07, 1.72, 7.64], [3.61, 7.8, 7.54], [0.26, 8.15, 7.43], [6.03, 3.08, 7.57], [3.04, 9.32, 7.55], [1.33, 11.63, 7.74], [4.84, 5.22, 8.05], [4.12, 7.47, 9.08], [3.43, 12.4, 8.75], [0.6, 1.48, 9.19], [2.82, 3.83, 8.99], [0.01, 5.54, 9.1], [5.65, 10.28, 9.38], [2.15, 6.47, 10.11], [5.64, 12.79, 10.1], [0.73, 8.53, 10.05], [4.46, 2.22, 10.32], [3.37, 9.83, 10.26], [3.46, 3.5, 10.48], [6.84, 9.91, 10.43], [6.85, 3.43, 10.58], [0.98, 11.16, 10.39], [4.25, 4.86, 10.88], [2.14, 0.49, 10.84], [5.6, 7.0, 10.88], [2.38, 3.06, 11.63], [3.45, 7.87, 11.78], [6.18, 9.65, 11.92], [4.18, 12.03, 11.94], [0.0, 1.0, 12.08], [1.08, 5.81, 12.24], [1.28, 8.33, 13.01], [4.73, 1.92, 13.01], [6.18, 3.95, 13.02], [2.38, 10.54, 13.31], [3.45, 5.43, 13.35], [0.0, 5.37, 13.39], [3.45, 11.77, 13.39], [0.0, 11.71, 13.43], [5.83, 6.59, 13.46], [2.73, 0.38, 13.76], [1.28, 2.4, 13.76], [4.73, 8.81, 13.76], [4.53, 11.32, 14.53], [3.45, 3.33, 14.69], [0.72, 5.11, 14.83], [2.73, 7.48, 14.85], [0.0, 9.26, 14.99], [5.83, 1.27, 15.15], [2.17, 10.19, 15.92], [5.62, 3.78, 15.92], [0.72, 12.21, 15.92], [4.53, 6.0, 16.22], [3.45, 0.89, 16.25], [3.45, 7.23, 16.29], [0.0, 0.82, 16.29], [0.0, 7.16, 16.33], [1.08, 2.05, 16.37], [4.18, 8.64, 16.66], [2.17, 4.26, 16.67], [5.62, 10.67, 16.67], [2.38, 6.78, 17.44], [3.45, 11.6, 17.59], [6.18, 0.56, 17.74], [4.18, 2.94, 17.76], [0.0, 4.72, 17.9], [1.08, 9.53, 18.05], [1.28, 12.05, 18.82], [4.73, 5.64, 18.82], [6.18, 7.67, 18.83], [2.38, 1.45, 19.13], [3.45, 9.15, 19.16], [0.0, 9.09, 19.2], [3.45, 2.68, 19.2], [0.0, 2.62, 19.24], [5.83, 10.31, 19.27], [2.73, 4.1, 19.57], [1.28, 6.12, 19.58], [4.73, 12.53, 19.58], [4.53, 2.24, 20.35], [3.45, 7.05, 20.5], [0.72, 8.83, 20.64], [2.73, 11.2, 20.66], [6.89, 0.22, 20.73], [5.85, 4.97, 21.15], [2.13, 1.08, 21.69], [5.6, 7.53, 21.74], [0.8, 3.16, 21.79], [4.47, 9.69, 22.12], [3.43, 4.5, 22.02], [3.41, 10.93, 22.14], [0.07, 4.53, 22.25], [6.88, 10.91, 22.12], [1.11, 5.79, 22.37], [4.2, 12.33, 22.51], [2.22, 8.03, 22.41], [5.66, 1.59, 22.44], [2.26, 10.52, 23.21], [3.38, 2.46, 23.64], [6.39, 4.22, 23.77], [4.15, 6.43, 23.35], [6.79, 8.55, 23.81], [0.69, 0.24, 23.47], [1.42, 2.95, 24.93], [4.82, 9.31, 24.98], [6.4, 11.44, 25.27], [2.88, 5.03, 25.25], [3.52, 0.22, 24.87], [0.05, 0.15, 24.94], [3.57, 6.47, 24.84], [0.24, 6.46, 24.95], [5.78, 1.25, 25.0], [2.51, 7.67, 24.92], [1.4, 9.69, 25.49], [4.95, 3.39, 25.63], [4.82, 6.83, 25.82], [3.32, 10.96, 25.93], [1.27, 0.61, 25.91], [6.43, 9.62, 38.22], [2.31, 9.39, 37.64], [1.02, 1.12, 37.48], [0.81, 10.84, 37.57], [5.96, 1.04, 37.56], [4.01, 0.95, 37.09], [6.1, 11.98, 36.92], [5.9, 8.64, 36.69], [4.07, 11.8, 36.87], [2.12, 11.83, 36.44], [4.39, 9.96, 36.24], [0.37, 9.76, 35.75], [2.59, 8.01, 35.47], [2.0, 1.39, 34.97], [4.25, 12.36, 34.81], [3.96, 9.1, 34.5], [2.26, 12.28, 34.51], [0.24, 12.11, 34.37], [2.46, 10.39, 33.97], [5.62, 0.58, 33.8], [0.45, 10.22, 33.8], [5.36, 10.16, 33.55], [0.69, 8.3, 33.33], [3.57, 8.06, 32.86], [2.34, 12.76, 32.55], [5.2, 12.52, 32.09], [0.54, 10.67, 31.86], [3.73, 1.03, 31.61], [5.44, 10.6, 31.63], [3.44, 10.44, 31.42], [5.66, 8.71, 31.07], [1.94, 11.72, 30.9], [3.64, 8.54, 30.91], [1.65, 8.47, 30.58], [0.45, 0.21, 30.47], [3.32, 12.8, 29.95], [5.55, 11.04, 29.69], [1.5, 10.85, 29.16], [3.78, 8.96, 28.97], [0.02, 12.21, 28.74], [1.83, 9.01, 28.5], [6.7, 8.79, 28.47], [5.32, 0.62, 28.33], [5.12, 9.93, 27.9], [3.42, 0.5, 27.86], [1.45, 0.47, 27.81], [3.66, 11.31, 27.62], [6.27, 11.27, 27.23], [2.98, 3.21, 38.22], [5.76, 2.99, 37.64], [4.47, 7.52, 37.48], [4.26, 4.43, 37.57], [2.5, 7.45, 37.56], [0.55, 7.36, 37.09], [2.65, 5.58, 36.92], [2.45, 2.23, 36.69], [0.62, 5.4, 36.87], [5.57, 5.43, 36.44], [0.94, 3.56, 36.24], [3.82, 3.36, 35.75], [6.05, 1.6, 35.47], [5.45, 7.79, 34.97], [0.8, 5.96, 34.81], [0.51, 2.69, 34.5], [5.71, 5.88, 34.51], [3.69, 5.71, 34.37], [5.91, 3.98, 33.97], [2.17, 6.99, 33.8], [3.9, 3.82, 33.8], [1.9, 3.75, 33.55], [4.14, 1.9, 33.33], [0.12, 1.65, 32.86], [5.79, 6.36, 32.55], [1.74, 6.12, 32.08], [3.99, 4.27, 31.86], [0.28, 7.44, 31.62], [1.99, 4.19, 31.62], [6.89, 4.04, 31.37], [2.21, 2.29, 31.06], [5.38, 5.32, 30.9], [0.18, 2.13, 30.91], [5.1, 2.06, 30.57], [3.9, 6.63, 30.44], [6.74, 6.43, 29.96], [2.13, 4.61, 29.68], [4.91, 4.44, 29.17], [0.33, 2.5, 28.96], [3.47, 5.81, 28.7], [5.28, 2.61, 28.48], [3.24, 2.39, 28.46], [1.89, 7.05, 28.38], [1.63, 3.46, 27.83], [6.89, 6.91, 27.85], [4.96, 6.76, 27.74], [0.2, 4.92, 27.95], [2.72, 4.88, 27.2]], "relaxed_positions_A": [[4.91, 7.38, 6.66], [0.04, 10.2, 6.58], [1.44, 1.94, 6.77], [1.24, 4.51, 7.31], [4.88, 10.96, 7.06], [6.03, 0.42, 7.36], [2.39, 6.67, 7.33], [3.73, 1.69, 7.78], [0.07, 1.72, 7.64], [3.61, 7.8, 7.54], [0.26, 8.15, 7.43], [6.03, 3.08, 7.57], [3.04, 9.32, 7.55], [1.33, 11.63, 7.74], [4.84, 5.22, 8.05], [4.12, 7.47, 9.08], [3.43, 12.4, 8.75], [0.6, 1.48, 9.19], [2.82, 3.83, 8.99], [0.01, 5.54, 9.1], [5.65, 10.28, 9.38], [2.15, 6.47, 10.11], [5.64, 12.79, 10.1], [0.73, 8.53, 10.05], [4.46, 2.22, 10.32], [3.37, 9.83, 10.26], [3.46, 3.5, 10.48], [6.84, 9.91, 10.43], [6.85, 3.43, 10.58], [0.98, 11.16, 10.39], [4.25, 4.86, 10.88], [2.14, 0.49, 10.84], [5.6, 7.0, 10.88], [2.38, 3.06, 11.63], [3.45, 7.87, 11.78], [6.18, 9.65, 11.92], [4.18, 12.03, 11.94], [0.0, 1.0, 12.08], [1.08, 5.81, 12.24], [1.28, 8.33, 13.01], [4.73, 1.92, 13.01], [6.18, 3.95, 13.02], [2.38, 10.54, 13.31], [3.45, 5.43, 13.35], [0.0, 5.37, 13.39], [3.45, 11.77, 13.39], [0.0, 11.71, 13.43], [5.83, 6.59, 13.46], [2.73, 0.38, 13.76], [1.28, 2.4, 13.76], [4.73, 8.81, 13.76], [4.53, 11.32, 14.53], [3.45, 3.33, 14.69], [0.72, 5.11, 14.83], [2.73, 7.48, 14.85], [0.0, 9.26, 14.99], [5.83, 1.27, 15.15], [2.17, 10.19, 15.92], [5.62, 3.78, 15.92], [0.72, 12.21, 15.92], [4.53, 6.0, 16.22], [3.45, 0.89, 16.25], [3.45, 7.23, 16.29], [0.0, 0.82, 16.29], [0.0, 7.16, 16.33], [1.08, 2.05, 16.37], [4.18, 8.64, 16.66], [2.17, 4.26, 16.67], [5.62, 10.67, 16.67], [2.38, 6.78, 17.44], [3.45, 11.6, 17.59], [6.18, 0.56, 17.74], [4.18, 2.94, 17.76], [0.0, 4.72, 17.9], [1.08, 9.53, 18.05], [1.28, 12.05, 18.82], [4.73, 5.64, 18.82], [6.18, 7.67, 18.83], [2.38, 1.45, 19.13], [3.45, 9.15, 19.16], [0.0, 9.09, 19.2], [3.45, 2.68, 19.2], [0.0, 2.62, 19.24], [5.83, 10.31, 19.27], [2.73, 4.1, 19.57], [1.28, 6.12, 19.58], [4.73, 12.53, 19.58], [4.53, 2.24, 20.35], [3.45, 7.05, 20.5], [0.72, 8.83, 20.64], [2.73, 11.2, 20.66], [6.89, 0.22, 20.69], [5.86, 4.98, 21.1], [2.13, 1.06, 21.69], [5.61, 7.53, 21.73], [0.78, 3.13, 21.71], [4.48, 9.67, 22.07], [3.46, 4.49, 22.06], [3.43, 10.91, 22.13], [0.06, 4.51, 22.22], [6.9, 10.88, 22.16], [1.13, 5.75, 22.36], [4.24, 12.3, 22.49], [2.22, 8.02, 22.43], [5.67, 1.58, 22.44], [2.3, 10.49, 23.22], [3.35, 2.42, 23.56], [6.37, 4.17, 23.72], [4.19, 6.45, 23.36], [6.78, 8.58, 23.76], [0.73, 0.21, 23.46], [1.46, 2.99, 24.92], [4.81, 9.36, 24.94], [6.46, 11.42, 25.28], [3.05, 4.97, 25.27], [3.46, 0.2, 24.82], [0.06, 0.14, 24.93], [3.59, 6.47, 24.85], [0.15, 6.45, 24.9], [5.74, 1.19, 24.93], [2.42, 7.58, 24.88], [1.39, 9.62, 25.55], [5.03, 3.31, 25.73], [4.79, 6.96, 25.84], [3.27, 10.96, 25.93], [1.24, 0.66, 25.92], [6.43, 9.62, 38.27], [2.31, 9.4, 37.7], [1.02, 1.13, 37.53], [0.81, 10.84, 37.62], [5.95, 1.05, 37.62], [4.0, 0.96, 37.15], [6.1, 11.99, 36.97], [5.9, 8.65, 36.74], [4.07, 11.81, 36.93], [2.12, 11.84, 36.5], [4.39, 9.97, 36.29], [0.37, 9.77, 35.8], [2.59, 8.02, 35.52], [2.0, 1.4, 35.02], [4.25, 12.37, 34.87], [3.96, 9.11, 34.55], [2.26, 12.29, 34.56], [0.24, 12.12, 34.43], [2.46, 10.4, 34.03], [5.62, 0.59, 33.86], [0.45, 10.23, 33.85], [5.35, 10.17, 33.6], [0.69, 8.31, 33.39], [3.57, 8.07, 32.92], [2.31, 12.79, 32.61], [5.18, 12.53, 32.14], [0.53, 10.7, 31.91], [3.7, 1.04, 31.65], [5.43, 10.61, 31.67], [3.41, 10.46, 31.49], [5.64, 8.73, 31.11], [1.92, 11.76, 30.95], [3.63, 8.57, 30.96], [1.64, 8.48, 30.66], [0.42, 0.26, 30.47], [3.31, 12.81, 30.0], [5.52, 11.13, 29.75], [1.47, 10.88, 29.23], [3.75, 9.03, 29.04], [0.0, 12.23, 28.74], [1.8, 9.06, 28.54], [6.66, 8.86, 28.58], [5.28, 0.66, 28.37], [5.08, 9.98, 27.94], [3.38, 0.54, 27.89], [1.39, 0.53, 27.85], [3.6, 11.37, 27.63], [6.25, 11.27, 27.24], [2.98, 3.22, 38.27], [5.76, 3.0, 37.7], [4.47, 7.53, 37.53], [4.26, 4.44, 37.62], [2.5, 7.46, 37.62], [0.55, 7.37, 37.15], [2.65, 5.59, 36.97], [2.45, 2.24, 36.74], [0.62, 5.41, 36.93], [5.57, 5.44, 36.5], [0.94, 3.57, 36.29], [3.82, 3.37, 35.8], [6.05, 1.61, 35.52], [5.45, 7.8, 35.02], [0.79, 5.97, 34.87], [0.51, 2.7, 34.55], [5.71, 5.89, 34.56], [3.69, 5.72, 34.43], [5.91, 3.99, 34.03], [2.17, 7.0, 33.86], [3.9, 3.83, 33.85], [1.9, 3.76, 33.6], [4.14, 1.91, 33.39], [0.12, 1.66, 32.92], [5.75, 6.39, 32.6], [1.73, 6.13, 32.12], [3.97, 4.29, 31.9], [0.25, 7.45, 31.65], [1.98, 4.2, 31.66], [6.86, 4.06, 31.47], [2.18, 2.31, 31.1], [5.36, 5.35, 30.94], [0.17, 2.16, 30.95], [5.08, 2.07, 30.67], [3.88, 6.67, 30.45], [6.77, 6.4, 30.01], [2.12, 4.67, 29.72], [4.89, 4.47, 29.21], [0.28, 2.59, 29.0], [3.45, 5.83, 28.7], [5.23, 2.62, 28.56], [3.19, 2.44, 28.52], [1.89, 7.12, 28.39], [1.58, 3.54, 27.86], [6.87, 7.02, 27.87], [4.92, 6.83, 27.77], [0.17, 5.07, 27.97], [2.78, 4.84, 27.22]], "largest_force_eV_per_A": 0.014}, "notes_on_the_results": {"warnings": ["Sr₃SiO₅'s bare levels, and so the dipole, are those of its partly filled plane, and may be far from a real surface's. So may the line-up, where the crystals hardly bond.", "Alone, the slab of Sr₃SiO₅ has rearranged, moving an atom of O by 1.3 Å, much as in the joined cell. Its bare levels are that slab's, and the work is measured against it."]}, "run_times": ["structure search with the learned potential PET-MAD and D3 (222 atoms): 1,125 s on 16 vCPUs (AMD EPYC).", "r²SCAN+rVV10 potentials and edges of a bulk crystal in our DFT code (36 atoms): 10 s on 16 vCPUs (AMD EPYC).", "HSE06 band edges of a bulk crystal in our DFT code (36 atoms): 8 s on 60 vCPUs (AMD EPYC).", "r²SCAN+rVV10 relaxation of a slab in our DFT code, 7 runs (96 to 222 atoms): 81 to 1,041 s each on 16 vCPUs (AMD EPYC, Intel Xeon).", "r²SCAN+rVV10 single point of a slab in our DFT code, 3 runs (222 atoms): 438 to 607 s each on 60 vCPUs (Intel Xeon).", "r²SCAN+rVV10 single point of a slab in our DFT code, 4 runs (96 to 126 atoms): 189 to 434 s each on 16 vCPUs (Intel Xeon)."]}